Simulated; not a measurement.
{"formula": "Y3HfRu4", "space_group": "R-3m", "property": "orbital make-up of the electronic states", "method": {"name": "r²SCAN, with Löwdin's projections of the states", "program": "our DFT code", "known_error": "In our tests on 61 crystals, our DFT code and VASP agreed within 0.05 eV on a centre and 1 point on a share nine times in ten, but another choice of orbitals often changes a share by 10 to 60% of itself, and typically moves a centre by 0.1 eV, or by 0.3 for an early metal's d and 0.7 for a metal's p."}, "notes": ["Our DFT code projects the states on free atoms' orbitals, made orthogonal by Löwdin's method, and our own script averages over energy, so counts and shares are approximate.", "A shell's centre is the mean energy of the middle 80% of its filled states, over all its element's atoms, and its marks are the means around their 10% and 90% points. Its count includes its share of the bonds, so a formally empty shell has one too.", "Energies are from the Fermi level, and states are counted down to −12 eV, or −17 for Y 4d and Hf 5d. A shell may have gaps between its marks, so its centre is a mean and needn't be a level. Weight in a distant band can pull a mark far out, and the centre too.", "Densities of states are of both spins, and are converged to about 5%, except beside narrow peaks and in dips. Those at the Fermi level are averaged over about 0.1 eV, so beside a steep edge they take in its tail.", "The rest of the states lies in shells that aren't named, such as most elements' outer s, or in no orbital, as between the atoms. Most metals' empty p shells aren't projected on, so their neighbours' counts and shares take in part of that weight.", "The d shell of Y is wide enough to take in part of the neighbours' states, so its weight in the filled states and at the Fermi level can be too high.", "These states are calculated without spin–orbit coupling, which would split Hf 5d."], "values": {"filled_shells": {"Y 4d": {"electrons_per_atom": 2.1, "centre_eV": -1.96, "lower_mark_eV": -3.3, "upper_mark_eV": -0.5}, "Hf 5d": {"electrons_per_atom": 2.7, "centre_eV": -2.1, "lower_mark_eV": -3.3, "upper_mark_eV": -0.6}, "Ru 4d": {"electrons_per_atom": 7.5, "centre_eV": -1.65, "lower_mark_eV": -2.9, "upper_mark_eV": -0.6}}, "states_at_the_fermi_level_per_eV_per_atom": 0.54, "mean_states_per_eV_per_atom_in_ranges_from_the_fermi_level": {"−1.5 to 0 eV": 1.48, "−0.3 to 0 eV": 0.66, "0 to 0.3 eV": 0.46, "0 to 1.5 eV": 0.33}, "shares_at_the_fermi_level_percent": {"Ru 4d": 42, "Y 4d": 26, "Hf 5d": 9, "the rest": 23}, "states_at_the_fermi_level_per_eV_per_atom_of_its_element": {"Y 4d": 0.37, "Hf 5d": 0.4, "Ru 4d": 0.46}}, "structure": {"cell": {"a": 4.725, "c": 23.246}, "sites": [["Y", "3a", 0, 0, 0], ["Y", "6c", 0, 0, 0.2491], ["Hf", "3b", 0, 0, 0.5], ["Ru", "6c", 0, 0, 0.1287], ["Ru", "6c", 0, 0, 0.3796]], "relaxed_in": "r²SCAN", "starting_structure": "a guess, made by putting other elements into a known structure and scaling its cell"}, "ground_state": {"method": "r²SCAN", "program": "our DFT code", "energy_above_hull_meV_per_atom": 40, "magnetic_order": "none"}, "notes_on_the_results": {"notes": ["Within 1.5 eV of the Fermi level the density of states, per eV and atom and averaged over about 0.1 eV, is highest (2.22) at −0.95 eV. Within 1.5 eV of the Fermi level it is lowest (0.17) at +0.90 eV."]}, "run_times": {"this_property": ["Our DFT code, r²SCAN single point with density of states (8 atoms, 9×9×9 k-mesh, 16×16×16 k-mesh for the density of states): 35 s on 16 vCPUs (Intel Xeon)."]}}